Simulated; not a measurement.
{"property": "how strain changes a point defect's energies", "host": "wurtzite GaN", "formula": "GaN", "defect": "an interstitial Rh", "symbol": "Rh_i", "method": "Plane-wave PAW DFT, in a supercell of 300 sites with one k-point at Γ, Gaussian smearing of 0.01 eV and no symmetry, at 0 K and without vibrations, dispersion or spin–orbit coupling. Each charge starts from its own lowest site, structure and spin, which a search of many sites, rebonded shapes and random moves had found in r²SCAN and HSE06, without strain. HSE06 relaxed the atoms to 0.005 eV/Å without strain, and to 0.01 at each strain of the series. DD-r²SCAN and r²SCAN each moved the atoms again, without strain. Each method has its own lattice and elastic constants, and its cutoff's middle is 510 eV in HSE06, 570 eV in DD-r²SCAN and 570 eV in r²SCAN. DD-r²SCAN is a dielectric-dependent global hybrid on r²SCAN, whose 18.4% of exact exchange is the inverse of r²SCAN's optical permittivity. G₀W₀ gives only the slope of the host's gap, on r²SCAN's orbitals and lattice and among 6×6×2 k-points, and warned that its gap or screening isn't converged. Each relaxed cell was searched for lower electronic states, with an open shell's net spin held. A strained one starts from the unstrained structure and magnetic order, so another form may come lower under strain. Dipoles come from the stress less the perfect supercell's, averaged over the defect's own symmetry. Charged formation energies have Kumagai and Oba's correction, with r²SCAN's static permittivity and its slope in the strain. Their dipoles take the band edge's own slope, in place of the program's estimated offset.", "known_error": "Against measurements, and as a share of their mean size, HSE06 missed the volumes of 12 dopants in Si, Ge, GaAs and diamond by 20% on average, the pressure shifts of 16 levels in Si, Ge, GaAs and InP by 19%, and the traceless dipoles of 6 defects in Si and diamond by 26%, with every clear sign right. Most of those levels' shifts are largely the band's own. No other host was checked, and so no oxide or nitride.", "definitions": "Strain and stress are positive in tension. The conventional cell's a lies along x and its b in the plane of x and y, and tensors are listed as xx, yy, zz, yz, xz and xy. The elastic dipole is minus the formation energy's slope in the strain, with the atoms' chemical potentials fixed. The relaxation volume is that energy's slope in the pressure, where 1 Å³ is 6.24 meV/GPa. It's the crystal's change of volume at a fixed number of sites. An atom's listed neighbours are only its nearest, and may leave out bonds that are over about a tenth longer. A charged defect's values depend on where its electrons go, and have the Fermi level tied to the valence band's top unless they name the conduction band. Where a strain splits either edge, dipoles and slopes take its mean, while the series takes the highest valence state and the lowest conduction one. Under biaxial strain the crystal is a film on the named plane with a free face, and under uniaxial stress a bar along the named direction with free sides, both by linear elasticity. Slopes are for the printed orientation under each equivalent plane or direction. The series takes at each sign the one that lowers the energy most, as if the defect could turn. Each charge is oriented and turned by itself, so the difference of two charges' printed slopes needn't be a level's. The values hold only for the printed form and its copies under the host's symmetry. Any form on an unlike site or along an unlike bond (basal instead of along c, or the reverse) wasn't strained, though it can lie close in energy and have slopes of the other sign.", "notes": ["By the search it can also take the charge +2 and +3, at which it wasn't strained."], "host_crystal": {"space_group": "P6_3mc", "a_b_c_Å": {"HSE06": [3.185, 3.185, 5.178], "DD-r²SCAN": [3.171, 3.171, 5.157], "r²SCAN": [3.184, 3.184, 5.184]}, "volume_per_atom_Å3": {"HSE06": 11.37, "DD-r²SCAN": 11.23, "r²SCAN": 11.38}, "bulk_modulus_GPa": {"HSE06": 199, "DD-r²SCAN": 209, "r²SCAN": 196}, "elastic_constants_in_HSE06_GPa": {"C11": 368, "C12": 134, "C13": 96, "C33": 402, "C44": 101, "C66": 117}, "band_gap_eV": {"HSE06": 3.22, "DD-r²SCAN": 3.81, "r²SCAN": 2.37}, "gap_under_pressure_meV_per_GPa": {"HSE06": 38.6, "DD-r²SCAN": 37.6, "r²SCAN": 35.7, "G₀W₀": 46.2}, "dipole_to_add_per_unit_charge_for_the_conduction_band_in_HSE06_eV": [5.9, 5.9, 11.2, 0.0, 0.0, 0.0]}, "states": [{"charge": 1, "net_spin_μB": 2, "structure_in_HSE06": {"point_group_within_0.04_Å": "3m", "in_words": "One Rh lies between the sites, with 3 N at 2.22 Å, 3 Ga at 2.29 Å, 3 N at 2.43 Å and 3 Ga at 2.60 Å. The largest moments, in μB, are 1.34 on Rh.", "nearest_atoms_Å": ["Rh 0.00 0.00 0.00", "N 1.66 -0.96 1.11", "N 0.00 1.92 1.11", "N -1.66 -0.96 1.11", "Ga 1.78 -1.03 -1.01", "Ga 0.00 2.06 -1.01", "Ga -1.78 -1.03 -1.01", "N 1.62 0.94 -1.54", "N 0.00 -1.88 -1.54", "N -1.62 0.94 -1.54", "Ga 1.66 0.96 1.76", "Ga 0.00 -1.91 1.76", "Ga -1.66 0.96 1.76"]}, "Bader_charges_and_volumes_in_HSE06": "Rh +0.26 e and 12.7 Å³; the perfect host's Ga +1.69 e and 9.1 Å³; the perfect host's N -1.69 e and 13.7 Å³", "elastic_dipole_eV": {"HSE06": [23.4, 23.4, 14.7, 0.0, 0.0, 0.0], "DD-r²SCAN": [24.5, 24.5, 15.4, 0.0, 0.0, 0.0], "r²SCAN": [24.0, 24.0, 15.7, 0.0, 0.0, 0.0]}, "relaxation_volume_Å3": {"HSE06": 16.5, "DD-r²SCAN": 16.5, "r²SCAN": 17.3}, "relaxation_volume_with_the_Fermi_level_at_the_conduction_band_Å3": {"HSE06": 22.7, "DD-r²SCAN": 22.5, "r²SCAN": 23.0}, "slopes_of_the_formation_energy": {"meV_per_%_of_biaxial_strain": {"(0 0 1)": {"HSE06": -397, "DD-r²SCAN": -416, "r²SCAN": -407}}, "meV_per_%_of_strain_under_uniaxial_stress": {"[1 0 0], [1 1 0], [0 1 0]": {"HSE06": -135, "DD-r²SCAN": -140, "r²SCAN": -137}}}}, {"charge": 0, "net_spin_μB": 1, "structure_in_HSE06": {"point_group_within_0.04_Å": "1", "in_words": "One Rh lies between the sites, with 1 N at 1.92 Å, 1 N at 2.12 Å, 2 Ga at 2.20 to 2.29 Å, 1 N at 2.29 Å and 3 Ga at 2.46 to 2.63 Å. One N has 2 Ga at 1.85 to 1.95 Å, 1 Rh at 1.92 Å and 1 Ga at 2.11 Å, and lies 0.62 Å from a site of N, which in the perfect crystal has 4 neighbours at a mean 1.95 Å. The host's other largest moves are Ga by 0.45 Å. The largest moments, in μB, are 0.58 on Rh and 0.22 on N.", "nearest_atoms_Å": ["N 0.30 -0.91 -0.01", "Rh -0.30 0.91 0.01", "Ga -0.10 -2.50 0.87", "Ga -0.10 -0.64 -1.90", "Ga 1.69 0.33 0.98", "N -1.80 2.39 0.21", "Ga -2.14 0.38 1.09", "N 1.51 2.30 0.21", "Ga -0.14 3.23 0.93", "Ga -1.74 2.20 -1.77"]}, "Bader_charges_and_volumes_in_HSE06": "Rh -0.14 e and 15.3 Å³; N -1.46 e and 12.4 Å³", "elastic_dipole_eV": {"HSE06": [26.8, 23.4, 24.4, 1.1, -1.2, -0.3], "DD-r²SCAN": [27.8, 24.4, 25.1, 1.2, -1.3, -0.7], "r²SCAN": [27.4, 23.6, 24.9, 0.8, -1.3, 0.5]}, "relaxation_volume_Å3": {"HSE06": 20.0, "DD-r²SCAN": 19.8, "r²SCAN": 20.6}, "slopes_of_the_formation_energy": {"meV_per_%_of_biaxial_strain": {"(0 0 1)": {"HSE06": -385, "DD-r²SCAN": -400, "r²SCAN": -393}}, "meV_per_%_of_strain_under_uniaxial_stress": {"[1 0 0]": {"HSE06": -154, "DD-r²SCAN": -157, "r²SCAN": -158}, "[1 1 0]": {"HSE06": -116, "DD-r²SCAN": -116, "r²SCAN": -126}, "[0 1 0]": {"HSE06": -123, "DD-r²SCAN": -131, "r²SCAN": -114}}}}, {"charge": -1, "net_spin_μB": 0, "structure_in_HSE06": {"point_group_within_0.1_Å": "m", "in_words": "One Rh lies between the sites, with 2 N at 2.06 Å, 1 Ga at 2.16 Å, 4 Ga at 2.38 to 2.50 Å, 1 N at 2.41 Å and 1 Ga at 2.90 Å. One Ga has 2 N at 1.86 to 1.91 Å and 1 Rh at 2.16 Å, and lies 0.52 Å from a site of Ga, which in the perfect crystal has 4 neighbours at a mean 1.95 Å. The host's other largest moves are N by 0.54 Å and N by 0.54 Å.", "nearest_atoms_Å": ["Ga -0.82 -0.47 0.52", "Rh 0.82 0.47 -0.52", "N -2.24 -1.29 -0.35", "N -0.53 -0.31 2.40", "N -0.44 2.11 -0.50", "N 1.61 -1.43 -0.50", "Ga 2.92 -0.25 0.33", "Ga 1.24 2.65 0.33", "N 2.90 1.68 -0.39", "Ga -0.41 1.63 -2.37", "Ga 1.21 -1.17 -2.37", "Ga 2.77 1.60 -2.33"]}, "Bader_charges_and_volumes_in_HSE06": "Rh -0.39 e and 15.9 Å³; Ga +1.29 e and 11.2 Å³", "elastic_dipole_eV": {"HSE06": [30.0, 25.0, 25.7, -1.0, -1.7, 4.3], "DD-r²SCAN": [31.2, 26.1, 26.5, -1.0, -1.7, 4.4], "r²SCAN": [30.1, 25.0, 26.0, -1.0, -1.7, 4.4]}, "relaxation_volume_Å3": {"HSE06": 21.7, "DD-r²SCAN": 21.4, "r²SCAN": 22.1}, "relaxation_volume_with_the_Fermi_level_at_the_conduction_band_Å3": {"HSE06": 15.5, "DD-r²SCAN": 15.4, "r²SCAN": 16.4}, "slopes_of_the_formation_energy": {"meV_per_%_of_biaxial_strain": {"(0 0 1)": {"HSE06": -427, "DD-r²SCAN": -444, "r²SCAN": -429}}, "meV_per_%_of_strain_under_uniaxial_stress": {"[1 0 0], [1 1 0]": {"HSE06": -178, "DD-r²SCAN": -183, "r²SCAN": -179}, "[0 1 0]": {"HSE06": -79, "DD-r²SCAN": -81, "r²SCAN": -77}}}}], "levels": [{"transition": "(+1/0)", "above_the_valence_band_eV": {"HSE06": 1.98, "DD-r²SCAN": 2.34, "r²SCAN": 1.29}, "growth_of_its_distance_from_the_valence_band_meV_per_GPa": {"HSE06": 22, "DD-r²SCAN": 21, "r²SCAN": 21}, "growth_of_its_distance_from_the_conduction_band_meV_per_GPa": {"HSE06": 17, "DD-r²SCAN": 17, "r²SCAN": 15}}, {"transition": "(0/-1)", "above_the_valence_band_eV": {"HSE06": 2.57, "DD-r²SCAN": 2.85, "r²SCAN": 1.97}, "growth_of_its_distance_from_the_valence_band_meV_per_GPa": {"HSE06": 10, "DD-r²SCAN": 10, "r²SCAN": 9}, "growth_of_its_distance_from_the_conduction_band_meV_per_GPa": {"HSE06": 28, "DD-r²SCAN": 27, "r²SCAN": 27}}], "agreement_of_the_methods": "Each of the defect's volumes and slopes has 3 methods. Of the 18 that aren't close to zero, they agree on every sign, and their range is a median 5% of the largest size. They agree on the order of the charges' volumes.", "series_in_HSE06": {"hydrostatic_pressure": {"volume_change_%": [-1.5, 0.0, 1.5], "pressure_GPa": [3.09, 0.0, -2.88], "band_gap_eV": [3.341, 3.225, 3.11], "charge_+1": {"change_in_formation_energy_meV": [313, 0, -300], "the_same_at_the_conduction_band_meV": [429, 0, -415], "mean_distance_from_Rh_to_its_6_nearest_N_Å": [2.312, 2.324, 2.335]}, "charge_0": {"change_in_formation_energy_meV": [379, 0, -367], "mean_distance_from_Rh_to_its_2_nearest_N_Å": [2.018, 2.021, 2.022]}, "charge_-1": {"change_in_formation_energy_meV": [410, 0, -397], "mean_distance_from_Rh_to_its_2_nearest_N_Å": [2.057, 2.063, 2.069]}, "(+1/0)_above_the_valence_band_eV": [2.042, 1.976, 1.909], "(0/-1)_above_the_valence_band_eV": [2.602, 2.571, 2.541]}, "biaxial_strain_on_(0 0 1)": {"strain_%": [-2.0, -1.0, 0.0, 1.0, 2.0], "stress_GPa": [-9.77, -4.71, 0.0, 4.37, 8.4], "volume_change_per_unit_strain": 1.52, "band_gap_eV": [3.321, 3.282, 3.225, 3.094, 2.944], "rise_of_the_valence_top_beyond_its_mean_slope_meV": [15, 4, 0, 62, 137], "charge_+1": {"change_in_formation_energy_meV": [818, 403, 0, -332, -644], "the_same_at_the_conduction_band_meV": [914, 460, 0, -463, -925], "mean_distance_from_Rh_to_its_6_nearest_N_Å": [2.308, 2.315, 2.324, 2.332, 2.342]}, "charge_0": {"change_in_formation_energy_meV": [779, 388, 0, -382, -776], "mean_distance_from_Rh_to_its_2_nearest_N_Å": [2.006, 2.013, 2.021, 2.024, 2.004]}, "charge_-1": {"change_in_formation_energy_meV": [858, 428, 0, -484, -969], "mean_distance_from_Rh_to_its_2_nearest_N_Å": [2.04, 2.052, 2.063, 2.075, 2.087]}, "(+1/0)_above_the_valence_band_eV": [1.937, 1.96, 1.976, 1.926, 1.845], "(0/-1)_above_the_valence_band_eV": [2.65, 2.612, 2.571, 2.47, 2.379]}, "uniaxial_stress_along_[1 0 0]_unless_another_is_named": {"strain_%": [-1.0, 0.0, 1.0], "stress_GPa": [-3.15, 0.0, 3.02], "volume_change_per_unit_strain": 0.52, "band_gap_eV": [3.206, 3.225, 3.166], "rise_of_the_valence_top_beyond_its_mean_slope_meV": [39, 0, 36], "charge_+1": {"change_in_formation_energy_meV": [172, 0, -101], "the_same_at_the_conduction_band_meV": [153, 0, -160], "mean_distance_from_Rh_to_its_6_nearest_N_Å": [2.321, 2.324, 2.327]}, "charge_0": {"direction": ["[1 1 0]", null, "[1 0 0]"], "change_in_formation_energy_meV": [111, 0, -157], "mean_distance_from_Rh_to_its_2_nearest_N_Å": [2.028, 2.021, 2.018]}, "charge_-1": {"direction": ["[0 1 0]", null, "[1 0 0]"], "change_in_formation_energy_meV": [41, 0, -222], "mean_distance_from_Rh_to_its_2_nearest_N_Å": [2.055, 2.063, 2.064]}, "(+1/0)_above_the_valence_band_eV": [1.915, 1.976, 1.92], "(0/-1)_above_the_valence_band_eV": [2.501, 2.571, 2.506]}}, "run_times": ["HSE06 relaxation and search for lower states of the perfect supercell, in the DFT code (300 atoms): 44 s on one H100.", "HSE06 relaxation and search for lower states, in the DFT code, 3 runs (301 atoms): 53 to 70 s each on one H100.", "HSE06 relaxations and searches for lower states under strain of the perfect supercell, in the DFT code, 5 runs (300 atoms): 83 to 145 s each on one H200.", "HSE06 relaxations and searches for lower states under strain, in the DFT code, 3 runs (301 atoms): 366 to 447 s each on one H100.", "DD-r²SCAN relaxation and search for lower states of the perfect supercell, in the DFT code (300 atoms): 58 s on one H200.", "DD-r²SCAN relaxation and search for lower states, in the DFT code, 3 runs (301 atoms): 74 to 95 s each on one H100.", "r²SCAN relaxation and search for lower states of the perfect supercell, in the DFT code (300 atoms): 103 s on 32 vCPUs (AMD EPYC).", "r²SCAN relaxation and search for lower states, in the DFT code, 3 runs (301 atoms): 190 to 321 s each on 32 vCPUs (AMD EPYC, Intel Xeon)."]}